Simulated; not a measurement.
{"property": "ideal tensile strength", "host": "GeTe", "host_structure": "polar rhombohedral", "load": "tension along [0 0 0 1]", "series": ["Ideal strengths of polar rhombohedral GeTe", "The ideal strength of polar rhombohedral crystals in tension along [0 0 0 1]"], "definition": "The crystal is stretched along [0 0 0 1], which is z, with its atoms and the other five stresses relaxed. The x axis is along [2 -1 -1 0]. The ideal strength is the first peak of the true stress against the engineering strain, along a path that keeps the cell's periodicity and the symmetry that the load leaves. It is an upper bound for a crystal with no defects, and real ones usually fail far below it.", "method": "r²SCAN, PBEsol and RPBE each relaxed the crystal and followed its own path, in VASP 6.6.1 (a patched build), in a cell of 2 atoms with 5,832 k-points and Gaussian smearing of 0.1 eV. All values are from plane waves to 600 eV and the PAW datasets Ge_d_GW and Te (but Te_GW in HSE06). Stresses were corrected for the basis's Pulay stress. An optimiser of ours relaxed whatever the load's symmetry leaves free, until what was left should change the stress by about 1% or 0.02 GPa, though a point, even the peak, can be some 6% high where the crystal is about to give way. The highest point was then nudged, within that symmetry, and relaxed again more tightly. A fall of under 2% or 0.03 GPa isn't counted as a peak. The peak is the highest calculated point, so its strain can be off by half a step, and its stress can be about 2% low. HSE06 is a single point at r²SCAN's peak, on 125 k-points. Its stress is the slope of its energy along that path, with r²SCAN's change to the finer mesh added, so it only estimates its own peak. The runs had no spin, and at the highest stress a start from parallel moments found no lower state. r²SCAN's path was tested near its highest stress, and further back if it was unstable there. The test took the phonons by finite displacements (Phonopy), at the 16 wavevectors of a supercell of 32 atoms with 54 k-points, and long waves in every direction from the elastic constants under that stress. It misses instabilities at other wavevectors, and any that has healed by that strain. Wavevectors are in the conventional cell's reciprocal vectors. Gaps are those on the k-mesh. There is no spin–orbit coupling, zero-point motion or temperature.", "known_errors": "On the cases calculated so far, the main method missed its check against published measurements, most of them taken from abstracts or at second hand: the limit in tension should be at least the strength of the best whiskers, nanowires and sheets, and was 2.4 times that at the median of 31 axes. But it was over 10% below in 5, mostly fcc metals along [1 1 0], whose measurements are themselves doubtful. Over all, the order was right in 84% of the pairs whose measurements differ by over 30%. In a sample of cases, a finer k-mesh with less smearing moved most peaks by under 1%, but several metals' by up to 7%. Where a curve pauses, the mesh can also decide whether that pause counts as the first peak, and so change the value severalfold. Single points in a second code, our DFT code, on the same structures gave most peak stresses within 2%, and all over 1 GPa within 6%. Where PBEsol's peak was estimated in the same way as HSE06's, as a test, it missed that functional's own by 1% at the median, but by over 10% in a few cases.", "doubts": ["Some of these results are doubtful; see the notes after them."], "peak_stress_GPa": {"r2SCAN": 1.23, "PBEsol": 3.16, "RPBE": 0.67, "HSE06": 1.5}, "agreement": "The methods span 2.49 GPa, or 152% of their mean size.", "strain_at_the_peak_percent": {"r2SCAN": 11.0, "PBEsol": 15.0, "RPBE": 8.8}, "how_the_path_ends": {"r2SCAN, PBEsol and RPBE": "The stress passes through a smooth peak."}, "earlier_instability": "In r²SCAN no tested phonon or long wave is clearly unstable at a strain of 10.0%, where the stress is 97% of its highest.", "peak_stress_over_modulus_under_this_load_r2SCAN": 0.049, "unstrained_crystal": {"space_group": "R3m (160)", "conventional_cell_to_which_the_indices_refer": {"r2SCAN": {"a_ang": 4.19, "c_ang": 11.051, "gamma": 120.0}, "PBEsol": {"a_ang": 4.164, "c_ang": 10.444, "gamma": 120.0}, "RPBE": {"a_ang": 4.261, "c_ang": 11.35, "gamma": 120.0}}, "modulus_under_this_load_from_the_elastic_constants_r2SCAN_GPa": 25.0, "the_same_from_a_parabola_through_the_path's_first_three_points_r2SCAN_GPa": 27.7, "structure_r2SCAN": {"cell_ang": [[2.095, 1.209, 3.684], [-2.095, 1.209, 3.684], [0.0, -2.419, 3.684]], "atoms_ang": ["Ge 0.000 0.000 2.564", "Te 0.000 0.000 8.487"]}}, "path_r2SCAN": {"columns": ["strain_percent", "stress_GPa", "energy_meV_per_atom", "volume_change_percent", "strain_along_x_percent", "strain_along_y_percent", "the_Ge–Te_bond_that_stretches_most_ang", "gap_eV"], "rows": ["0.0 | -0.01 | 0.0 | 0.0 | 0.0 | 0.0 | 3.297 | 0.59", "1.0 | 0.24 | 0.2 | 0.7 | -0.2 | -0.2 | 3.317 | 0.58", "2.5 | 0.52 | 1.3 | 1.7 | -0.4 | -0.4 | 3.351 | 0.57", "5.0 | 0.88 | 4.5 | 3.5 | -0.7 | -0.7 | 3.408 | 0.55", "6.2 | 1.01 | 6.5 | 4.3 | -0.9 | -0.9 | 3.436 | 0.51", "6.9 | 1.05 | 7.6 | 4.8 | -1.0 | -1.0 | 3.45 | 0.49", "7.5 | 1.07 | 8.8 | 5.2 | -1.1 | -1.1 | 3.466 | 0.47", "8.8 | 1.16 | 11.2 | 6.0 | -1.3 | -1.3 | 3.493 | 0.43", "10.0 | 1.2 | 13.7 | 6.8 | -1.5 | -1.5 | 3.522 | 0.39", "11.0 | 1.23 | 15.7 | 7.4 | -1.6 | -1.6 | 3.544 | 0.37", "12.5 | 1.19 | 18.8 | 8.4 | -1.8 | -1.8 | 3.581 | 0.34", "15.0 | 1.17 | 23.8 | 10.0 | -2.2 | -2.2 | 3.639 | 0.27"]}, "tests_of_stability_r2SCAN": {"columns": ["strain_percent", "lowest_phonon", "stiffness_of_the_softest_long_wave_GPa"], "rows": ["10.0 | 0.96 THz at q = (0, 0.25, -1) | 1.8"]}, "path_PBEsol_strain_percent_and_stress_GPa": "0.0 0.0; 1.0 0.47; 2.5 1.05; 5.0 1.86; 7.5 2.48; 10.0 2.88; 11.2 3.01; 12.5 3.07; 13.8 3.16; 15.0 3.16; 17.5 3.12; 20.0 3.02", "path_RPBE_strain_percent_and_stress_GPa": "0.0 0.0; 1.0 0.15; 2.5 0.35; 5.0 0.56; 7.5 0.65; 8.8 0.67; 10.0 0.66; 12.5 0.63", "at_the_highest_stress_r2SCAN": {"space_group": "R3m (160)", "stresses_xx_yy_zz_yz_xz_xy_GPa_tension_positive": [0.01, 0.01, 1.23, 0.0, 0.0, 0.0], "bonds_in_the_cell_with_their_lengths_unstrained_and_here_ang": ["3 Ge–Te: 3.30 to 3.54", "3 Ge–Te: 2.82 to 2.79"], "structure": {"cell_ang": [[2.061, 1.19, 4.087], [-2.061, 1.19, 4.087], [0.0, -2.38, 4.087]], "atoms_ang": ["Ge 0.000 0.000 2.775", "Te 0.000 0.000 9.487"]}}, "gaps_there_on_HSE06's_mesh_eV": {"HSE06": 0.8, "r2SCAN": 0.62}, "notes_on_the_results": {"doubts": ["HSE06's estimate is rough, since on its coarser k-mesh the same estimate of r²SCAN's own stress is 23% off.", "The functionals peak at very different strains, so they may not fail in the same way."]}, "run_times": ["r²SCAN relaxation of the crystal, in VASP (2 atoms): 570 s on 16 vCPUs (AMD EPYC).", "r²SCAN relaxations along the path, in VASP, 2 runs (2 atoms): 471 to 1,278 s each on 16 vCPUs (AMD EPYC).", "r²SCAN single point at the peak, and a trial of moments, in VASP (2 atoms): 309 s on 16 vCPUs (Intel Xeon).", "HSE06 single point at the peak, in VASP (2 atoms): 167 s on 32 vCPUs (AMD EPYC).", "r²SCAN single point at the peak, in VASP (2 atoms): 19 s on 16 vCPUs (Intel Xeon).", "r²SCAN phonons and stiffness of the unstrained crystal, in VASP (32 atoms): 3,924 s on 32 vCPUs (AMD EPYC).", "r²SCAN phonons and stiffness of the strained crystal, in VASP (32 atoms): 4,870 s on 32 vCPUs (AMD EPYC).", "PBEsol relaxation of the crystal, in VASP (2 atoms): 159 s on 16 vCPUs (AMD EPYC).", "PBEsol relaxations along the path, in VASP (2 atoms): 472 s on 16 vCPUs (AMD EPYC).", "RPBE relaxation of the crystal, in VASP (2 atoms): 196 s on 16 vCPUs (AMD EPYC).", "RPBE relaxations along the path, in VASP (2 atoms): 480 s on 16 vCPUs (AMD EPYC)."]}